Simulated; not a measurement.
{"material": "Fm-3m CaF₂(110) on C2/m SrBi₂O₄(100)", "family": "junctions of semiconductors and insulators", "design": {"substrate": "SrBi2O4", "film": "CaF2", "fit": 1}, "method": "One abrupt interface between two stoichiometric slabs in vacuum, at 0 K, with the film strained to the substrate. Indices are on the axes of each space group's standard setting. Each crystal was relaxed beforehand in r²SCAN+rVV10 in VASP. The learned potential PET-MAD ranked its faces and endings, and with D3 chose the arrangement, and but for magnetic metals and some other magnets set the film's thinning and inner displacements and each slab's far face, which DFT holds as they are. r²SCAN+rVV10 in our DFT code (PAW, 480 eV, dipole correction) relaxed up to 6 Å on each side of the interface, and the same atoms of each slab alone, for up to three pairs of endings. The values are those of the pair with the highest work of separation less the cost of its two cuts, which is the potential's less what the bare slabs gain in DFT. Band edges are those of the unstrained bulk crystals in HSE06, plus any spin–orbit shift from r²SCAN in VASP, lined up by the atoms' potentials in each slab's middle, and followed to the interface along any field there.", "check_against_measurements": {"summary": "The valence offsets were compared with published measurements on 103 pairs, whatever face was measured, and the conduction offsets on 40, many of them derived from measured gaps. They were 0.91 and 0.93 eV off (root mean square). Half of the valence offsets were within 0.38 eV, but 19 missed by over 1 eV, and the worst by 3.9 eV. Sorted afterwards, those with a face that is said to be made neutral by a partly filled plane, or with a warning of a field, did no better than predicting no change, and those with a gap of over 6 eV were about 1.2 eV off. The work and the dipole are unchecked. About a fifth of the library was added after this comparison: most of its magnets, ordered alloys and semimetals, every crystal of over 24 atoms, and those with Pr, Nd or a noble gas.", "properties": {"valence offset": {"bar": "missed, with a mean error in a change of 0.92 eV, against a bar of 0.35 and 1.76 for predicting no change", "least_change_taken_as_resolved": "0.95 eV"}, "conduction offset": {"bar": "missed, with a mean error in a change of 0.70 eV, against a bar of 0.35 and 1.42 for predicting no change", "least_change_taken_as_resolved": "0.95 eV"}}}, "known_limit": "Our DFT code often warns that a k-mesh, which is shifted off Γ, lacks the crystal's symmetry. For 107 bulk crystals with that warning, the HSE06 gaps were within 0.1 eV of VASP's. Its effect on the slabs is untested.", "warnings": ["Nothing tests how far the two crystals would react in time, or whether this interface could be grown. Other faces, endings or oxygen contents can give very different values."], "substrate": {"formula": "SrBi2O4", "space_group": "C2/m", "lattice_lengths_A": [19.207, 4.337, 6.036], "face": "(100)", "cells_in_the_ending": 1, "outer_planes_before_relaxing": "BiO₂, Bi at 0.4 Å, O at 1.9 Å, O at 2.5 Å", "on_the_relaxed_bare_face": "each element's outermost atom lies at a depth of 0.0 Å for Bi, 0.3 Å for O and 3.1 Å for Sr", "hse06_gap_eV": 3.53, "r2scan_rvv10_gap_without_spin_orbit_coupling_eV": 2.99, "spin_orbit_coupling_included": true, "bare_ionisation_energy_eV": 5.39, "bare_electron_affinity_eV": 1.85}, "film": {"formula": "CaF2", "space_group": "Fm-3m", "lattice_lengths_A": [5.427, 5.427, 5.427], "face": "(110)", "cells_in_the_ending": 1, "outer_planes_before_relaxing": "CaF₂, CaF₂ at 1.9 Å", "on_the_relaxed_bare_face": "each element's outermost atom lies at a depth of 0.0 Å for F and 0.2 Å for Ca", "note": "The lattice lengths are the unstrained crystal's, and the bare levels the strained film's.", "hse06_gap_eV": 9.49, "r2scan_rvv10_gap_without_spin_orbit_coupling_eV": 7.94, "spin_orbit_coupling_included": false, "bare_ionisation_energy_eV": 8.76, "bare_electron_affinity_eV": -0.73}, "fit": "4 cells of CaF₂(110) on 3 of SrBi₂O₄(100), with [1-10] along [011], in 78.5 Å² and 204 atoms; the film is strained by −2.1% and −3.7% in the plane and +2.7% along its normal", "values": {"valence_offset_eV": -3.14, "conduction_offset_eV": 2.82, "work_of_separation_J_per_m2": 0.34, "shortest_distance_across_A": 2.56, "interface_dipole_eV": 0.24, "alignment": "straddling (type I), with the lower conduction edge in SrBi₂O₄ and the higher valence edge in SrBi₂O₄"}, "standard_errors": {}, "definitions": {"valence_offset_eV": "The film's valence edge less the substrate's.", "conduction_offset_eV": "The film's conduction edge less the substrate's.", "work_of_separation_J_per_m2": "The energy to part the interface into two relaxed slabs, with the film still strained.", "shortest_distance_across_A": "The shortest distance between an atom of the substrate and one of the film.", "interface_dipole_eV": "How far joining raises the film's levels against the substrate's, from where a common vacuum level puts them."}, "search": ["the learned potential PET-MAD, with D3's dispersion, relaxed 32 placings, and has a work of separation of 0.38 J/m² for this one", "SrBi₂O₄ ends, before relaxing and in one cell of its face, in BiO₂, Bi at 0.4 Å, O at 1.9 Å, O at 2.5 Å", "CaF₂ ends, before relaxing and in one cell of its face, in CaF₂, CaF₂ at 1.9 Å"], "other_endings": [], "bonding": "shortest distance across 2.56 Å (Ca–O, the film's atom first); contacts within 1.17 times their covalent radii and 0.7 Å of both atoms' shortest: Ca–O 2.5 per nm² at 2.56 Å, Ca–Bi 1.3 per nm² at 3.40 Å", "structure": {"cell_A": [[4.337, 6.036, 0.0], [-8.675, 6.036, 0.0], [0.0, 0.0, 50.4]], "symbols": "Bi O O Bi O O Sr Sr O O Bi O O Bi Bi O O Bi O O Sr Sr O O Bi O O Bi Bi O O Bi O O Sr Sr O O Bi O O Bi Bi O O Bi O O Sr Sr O O Bi O O Bi Bi O O Bi O O Sr Sr O O Bi O O Bi Bi O O Bi O O Sr Sr O O Bi O O Bi Ca F F Ca F F Ca F F Ca F F Ca F F Ca F F Ca F F Ca F F Ca F F Ca F F Ca F F Ca F F Ca F F Ca F F Ca F F Ca F F Ca F F Ca F F Ca F F Ca F F Ca F F Ca F F Ca F F Ca F F Ca F F Ca F F Ca F F Ca F F Ca F F Ca F F Ca F F Ca F F Ca F F Ca F F Ca F F Ca F F Ca F F Ca F F Ca F F Ca F F", "substrate_atoms": 84, "positions_from_the_learned_potential_A": [[-2.17, 9.14, 6.82], [-4.33, 9.77, 7.12], [-6.5, 5.21, 7.17], [-4.34, 11.93, 7.25], [-2.17, 8.42, 8.72], [-4.34, 5.84, 9.26], [-4.34, 9.46, 9.88], [-2.17, 6.59, 10.4], [-2.17, 10.22, 11.03], [-4.34, 7.63, 11.57], [-2.17, 10.15, 13.04], [-4.34, 10.83, 13.19], [-2.17, 6.28, 13.2], [-0.0, 6.93, 13.48], [-4.34, 9.82, 16.37], [-2.17, 10.47, 16.66], [-4.34, 11.95, 16.67], [-2.17, 6.6, 16.81], [-4.34, 3.08, 18.29], [-2.15, 6.51, 18.82], [-2.21, 10.18, 19.54], [-4.34, 7.27, 19.92], [-4.47, 10.94, 20.65], [-2.33, 8.28, 21.13], [-4.36, 4.69, 22.61], [-6.51, 5.47, 22.51], [-4.32, 6.71, 23.36], [-2.17, 7.54, 23.03], [2.17, 3.1, 6.82], [0.0, 3.73, 7.12], [2.17, 5.21, 7.17], [-0.0, 5.89, 7.25], [-6.5, 8.42, 8.72], [-4.34, 11.88, 9.26], [0.0, 3.43, 9.88], [-6.5, 6.59, 10.4], [2.17, 4.19, 11.03], [0.0, 1.6, 11.57], [2.17, 4.11, 13.04], [0.0, 4.8, 13.19], [-6.51, 6.28, 13.2], [-4.34, 6.93, 13.48], [0.0, 3.79, 16.37], [2.17, 4.43, 16.66], [0.0, 5.92, 16.67], [-6.51, 6.6, 16.81], [-4.34, 9.12, 18.29], [-6.53, 6.54, 18.82], [2.19, 4.07, 19.47], [-0.03, 1.24, 19.97], [0.15, 4.85, 20.69], [-6.25, 8.32, 21.26], [-4.35, 10.91, 22.67], [2.18, 5.65, 23.3], [-0.01, 1.02, 22.63], [-6.5, 7.53, 23.12], [-2.17, 3.1, 6.82], [-4.33, 3.73, 7.12], [-2.17, 5.21, 7.17], [-4.34, 5.89, 7.25], [-2.17, 2.38, 8.72], [0.0, 5.84, 9.26], [-4.34, 3.43, 9.88], [2.17, 6.59, 10.4], [-2.17, 4.19, 11.03], [0.0, 7.63, 11.57], [-2.17, 4.11, 13.04], [-4.34, 4.8, 13.19], [2.17, 6.28, 13.2], [-0.0, 0.89, 13.48], [-4.34, 3.79, 16.37], [-2.17, 4.43, 16.66], [-4.34, 5.92, 16.67], [2.17, 6.6, 16.81], [-0.0, 3.08, 18.29], [2.17, 6.47, 18.81], [-2.14, 4.14, 19.5], [0.02, 7.25, 19.95], [-4.33, 4.92, 20.61], [-2.2, 2.22, 21.0], [0.05, 4.89, 22.72], [-2.15, 5.46, 22.58], [0.01, 7.04, 22.67], [-2.15, 1.76, 22.99], [-3.14, 3.03, 43.39], [1.17, 6.8, 43.58], [-0.93, 8.3, 43.58], [-2.05, 9.06, 41.66], [-4.21, 3.76, 41.56], [-2.07, 2.29, 41.56], [-3.14, 3.03, 39.59], [1.22, 6.77, 39.62], [-0.99, 8.33, 39.62], [-2.06, 9.06, 37.64], [-4.21, 3.76, 37.64], [-2.07, 2.3, 37.64], [-3.14, 3.03, 35.67], [1.21, 6.78, 35.67], [-0.99, 8.33, 35.67], [-2.06, 9.06, 33.7], [-4.21, 3.76, 33.7], [-2.07, 2.3, 33.7], [-3.14, 3.03, 31.73], [1.21, 6.78, 31.73], [-0.99, 8.33, 31.73], [-2.05, 9.07, 29.81], [-4.2, 3.77, 29.74], [-2.08, 2.28, 29.73], [-3.14, 3.02, 27.71], [1.2, 6.74, 27.74], [-0.96, 8.34, 27.83], [-2.02, 9.15, 26.05], [-4.22, 3.82, 25.71], [-2.05, 2.21, 25.81], [-7.47, 6.04, 43.39], [-3.17, 9.82, 43.58], [3.4, 5.28, 43.58], [2.28, 6.04, 41.66], [0.13, 0.74, 41.56], [-6.4, 5.31, 41.56], [-7.48, 6.04, 39.59], [-3.12, 9.79, 39.62], [3.35, 5.31, 39.62], [2.28, 6.04, 37.64], [0.13, 0.74, 37.64], [-6.41, 5.31, 37.64], [-7.48, 6.04, 35.67], [-3.13, 9.79, 35.67], [3.35, 5.31, 35.67], [2.28, 6.04, 33.7], [0.13, 0.74, 33.7], [-6.41, 5.31, 33.7], [-7.48, 6.04, 31.73], [-3.13, 9.79, 31.73], [3.35, 5.31, 31.73], [2.27, 6.04, 29.77], [0.12, 0.72, 29.74], [-6.4, 5.33, 29.74], [-7.48, 6.05, 27.73], [-3.11, 9.82, 27.86], [3.35, 5.29, 27.76], [2.26, 5.91, 25.86], [0.08, 0.72, 25.75], [-6.36, 5.34, 25.76], [-0.97, 6.04, 43.39], [-1.0, 3.78, 43.58], [-3.1, 5.28, 43.58], [-4.22, 6.04, 41.66], [-2.04, 6.78, 41.56], [0.1, 5.31, 41.56], [-0.97, 6.04, 39.59], [-0.95, 3.76, 39.62], [-3.16, 5.31, 39.62], [-4.23, 6.04, 37.64], [-2.04, 6.78, 37.64], [0.1, 5.31, 37.64], [-0.97, 6.04, 35.67], [-0.96, 3.76, 35.67], [-3.16, 5.31, 35.67], [-4.23, 6.04, 33.7], [-2.04, 6.78, 33.7], [0.1, 5.31, 33.7], [-0.97, 6.04, 31.73], [-0.96, 3.76, 31.73], [-3.16, 5.31, 31.73], [-4.22, 6.04, 29.77], [-2.04, 6.77, 29.73], [0.09, 5.31, 29.74], [-0.98, 6.04, 27.72], [-0.97, 3.76, 27.82], [-3.16, 5.31, 27.75], [-4.2, 6.14, 25.87], [-2.02, 6.87, 25.8], [0.07, 5.2, 25.73], [-5.3, 9.06, 43.39], [-5.33, 6.8, 43.58], [1.24, 2.27, 43.58], [0.11, 3.03, 41.66], [2.29, 3.76, 41.56], [-4.23, 8.33, 41.56], [-5.31, 9.06, 39.59], [-5.29, 6.77, 39.62], [1.18, 2.3, 39.62], [0.11, 3.03, 37.64], [2.29, 3.76, 37.64], [-4.24, 8.33, 37.64], [-5.31, 9.06, 35.67], [-5.3, 6.78, 35.67], [1.18, 2.3, 35.67], [0.11, 3.03, 33.7], [2.29, 3.76, 33.7], [-4.24, 8.33, 33.7], [-5.31, 9.06, 31.73], [-5.3, 6.78, 31.73], [1.18, 2.3, 31.73], [0.11, 3.02, 29.81], [2.3, 3.76, 29.74], [-4.24, 8.33, 29.74], [-5.3, 9.06, 27.75], [-5.29, 6.79, 27.76], [1.18, 2.27, 27.84], [0.08, 2.96, 26.03], [2.21, 3.65, 25.78], [-4.13, 8.42, 25.81]], "relaxed_positions_A": [[-2.17, 9.14, 6.82], [-4.33, 9.77, 7.12], [-6.5, 5.21, 7.17], [-4.34, 11.93, 7.25], [-2.17, 8.42, 8.72], [-4.34, 5.84, 9.26], [-4.34, 9.46, 9.88], [-2.17, 6.59, 10.4], [-2.17, 10.22, 11.03], [-4.34, 7.63, 11.57], [-2.17, 10.15, 13.04], [-4.34, 10.83, 13.19], [-2.17, 6.28, 13.2], [0.0, 6.93, 13.48], [-4.34, 9.82, 16.37], [-2.17, 10.47, 16.66], [-4.34, 11.95, 16.67], [-2.17, 6.6, 16.81], [-4.34, 3.08, 18.29], [-2.15, 6.51, 18.82], [-2.21, 10.17, 19.51], [-4.34, 7.26, 19.92], [-4.46, 10.93, 20.64], [-2.33, 8.28, 21.14], [-4.36, 4.69, 22.61], [-6.51, 5.46, 22.52], [-4.32, 6.7, 23.37], [-2.16, 7.53, 23.03], [2.17, 3.1, 6.82], [0.0, 3.73, 7.12], [2.17, 5.21, 7.17], [-0.0, 5.89, 7.25], [-6.5, 8.42, 8.72], [-4.34, 11.88, 9.26], [0.0, 3.43, 9.88], [-6.5, 6.59, 10.4], [2.17, 4.19, 11.03], [0.0, 1.6, 11.57], [2.17, 4.11, 13.04], [0.0, 4.8, 13.19], [-6.51, 6.28, 13.2], [-4.34, 6.93, 13.48], [0.0, 3.79, 16.37], [2.17, 4.43, 16.66], [0.0, 5.92, 16.67], [-6.51, 6.6, 16.81], [-4.34, 9.12, 18.29], [-6.53, 6.54, 18.83], [2.19, 4.06, 19.45], [-0.02, 1.23, 19.97], [0.15, 4.84, 20.68], [-6.25, 8.33, 21.28], [-4.35, 10.91, 22.66], [2.18, 5.64, 23.31], [-0.01, 1.01, 22.61], [-6.5, 7.52, 23.13], [-2.17, 3.1, 6.82], [-4.33, 3.73, 7.12], [-2.17, 5.21, 7.17], [-4.34, 5.89, 7.25], [-2.17, 2.38, 8.72], [0.0, 5.84, 9.26], [-4.34, 3.43, 9.88], [2.17, 6.59, 10.4], [-2.17, 4.19, 11.03], [0.0, 7.63, 11.57], [-2.17, 4.11, 13.04], [-4.34, 4.8, 13.19], [2.17, 6.28, 13.2], [0.0, 0.89, 13.48], [-4.34, 3.79, 16.37], [-2.17, 4.43, 16.66], [-4.34, 5.92, 16.67], [2.17, 6.6, 16.81], [0.0, 3.08, 18.29], [2.17, 6.48, 18.81], [-2.15, 4.13, 19.47], [0.02, 7.24, 19.94], [-4.33, 4.91, 20.61], [-2.19, 2.23, 21.01], [0.05, 4.88, 22.7], [-2.14, 5.45, 22.59], [0.02, 7.03, 22.66], [-2.15, 1.75, 22.98], [-3.14, 3.02, 43.37], [1.17, 6.79, 43.55], [-0.94, 8.29, 43.55], [-2.06, 9.05, 41.63], [-4.21, 3.75, 41.54], [-2.07, 2.28, 41.53], [-3.14, 3.02, 39.57], [1.21, 6.77, 39.6], [-0.99, 8.32, 39.6], [-2.06, 9.05, 37.62], [-4.22, 3.75, 37.62], [-2.07, 2.29, 37.62], [-3.15, 3.02, 35.65], [1.21, 6.77, 35.64], [-0.99, 8.32, 35.65], [-2.06, 9.05, 33.67], [-4.22, 3.75, 33.67], [-2.07, 2.29, 33.67], [-3.15, 3.02, 31.7], [1.21, 6.77, 31.7], [-0.99, 8.32, 31.7], [-2.05, 9.06, 29.78], [-4.21, 3.76, 29.74], [-2.09, 2.28, 29.73], [-3.15, 3.01, 27.71], [1.19, 6.73, 27.76], [-0.97, 8.33, 27.82], [-2.03, 9.13, 26.03], [-4.23, 3.81, 25.74], [-2.05, 2.2, 25.85], [-7.48, 6.04, 43.37], [-3.17, 9.81, 43.55], [3.4, 5.28, 43.55], [2.28, 6.04, 41.63], [0.12, 0.74, 41.54], [-6.41, 5.3, 41.53], [-7.48, 6.04, 39.57], [-3.12, 9.78, 39.6], [3.35, 5.31, 39.6], [2.28, 6.04, 37.62], [0.12, 0.73, 37.62], [-6.41, 5.3, 37.62], [-7.48, 6.04, 35.65], [-3.13, 9.79, 35.64], [3.35, 5.3, 35.65], [2.28, 6.04, 33.67], [0.12, 0.73, 33.67], [-6.41, 5.3, 33.67], [-7.48, 6.04, 31.7], [-3.13, 9.79, 31.7], [3.35, 5.3, 31.7], [2.27, 6.03, 29.74], [0.11, 0.72, 29.73], [-6.41, 5.32, 29.74], [-7.49, 6.04, 27.72], [-3.12, 9.82, 27.85], [3.35, 5.28, 27.76], [2.26, 5.91, 25.85], [0.08, 0.72, 25.76], [-6.37, 5.32, 25.78], [-0.97, 6.04, 43.37], [-1.0, 3.78, 43.55], [-3.1, 5.28, 43.55], [-4.23, 6.04, 41.63], [-2.05, 6.77, 41.54], [0.1, 5.3, 41.53], [-0.98, 6.04, 39.57], [-0.96, 3.75, 39.6], [-3.16, 5.31, 39.6], [-4.23, 6.04, 37.62], [-2.05, 6.77, 37.62], [0.09, 5.3, 37.62], [-0.98, 6.04, 35.65], [-0.96, 3.75, 35.64], [-3.16, 5.3, 35.65], [-4.23, 6.04, 33.67], [-2.05, 6.77, 33.67], [0.09, 5.3, 33.67], [-0.98, 6.04, 31.7], [-0.96, 3.75, 31.7], [-3.16, 5.3, 31.7], [-4.22, 6.04, 29.74], [-2.04, 6.77, 29.73], [0.09, 5.3, 29.74], [-0.98, 6.03, 27.72], [-0.97, 3.75, 27.82], [-3.16, 5.3, 27.76], [-4.22, 6.13, 25.86], [-2.05, 6.85, 25.83], [0.07, 5.21, 25.76], [-5.31, 9.05, 43.37], [-5.34, 6.79, 43.55], [1.23, 2.26, 43.55], [0.11, 3.02, 41.63], [2.29, 3.75, 41.54], [-4.24, 8.32, 41.53], [-5.31, 9.05, 39.57], [-5.29, 6.77, 39.6], [1.18, 2.29, 39.6], [0.11, 3.02, 37.62], [2.29, 3.75, 37.62], [-4.24, 8.32, 37.62], [-5.31, 9.05, 35.65], [-5.3, 6.77, 35.64], [1.18, 2.29, 35.65], [0.11, 3.02, 33.67], [2.29, 3.75, 33.67], [-4.24, 8.32, 33.67], [-5.31, 9.05, 31.7], [-5.3, 6.77, 31.7], [1.18, 2.29, 31.7], [0.1, 3.01, 29.78], [2.29, 3.75, 29.74], [-4.24, 8.32, 29.74], [-5.31, 9.05, 27.74], [-5.3, 6.79, 27.77], [1.17, 2.26, 27.83], [0.08, 2.96, 26.01], [2.21, 3.66, 25.82], [-4.15, 8.41, 25.83]], "largest_force_eV_per_A": 0.019}, "notes_on_the_results": {"warnings": ["In the slab of CaF₂, the elements' potentials have shifted from the bulk's by amounts that differ by 0.29 eV, and their mean places its edges."]}, "run_times": ["structure search with the learned potential PET-MAD and D3 (204 atoms): 393 s on 16 vCPUs (AMD EPYC).", "r²SCAN+rVV10 potentials and edges of a bulk crystal in our DFT code, 2 runs (3 to 14 atoms): 9 s each on 16 vCPUs (AMD EPYC, Intel Xeon).", "HSE06 band edges of a bulk crystal in our DFT code, 2 runs (3 to 14 atoms): 5 to 13 s each on 16 vCPUs (AMD EPYC, Intel Xeon).", "r²SCAN+rVV10 relaxation of a slab in our DFT code, 3 runs (84 to 204 atoms): 47 to 395 s each on 16 vCPUs (AMD EPYC).", "r²SCAN+rVV10 single point of a slab in our DFT code, 3 runs (84 to 204 atoms): 31 to 186 s each on 16 vCPUs (AMD EPYC)."]}